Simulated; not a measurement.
{"material": "P6₃/mmc LiO(0001) on P6₃/mmc WS₂(0001)", "family": "junctions of semiconductors and insulators", "design": {"substrate": "WS2", "film": "LiO", "fit": 1}, "method": "One abrupt interface between two stoichiometric slabs in vacuum, at 0 K, with the film strained to the substrate. Indices are on the axes of each space group's standard setting. Each crystal was relaxed beforehand in r²SCAN+rVV10 in VASP. The learned potential PET-MAD ranked its faces and endings, and with D3 chose the arrangement, and but for magnetic metals and some other magnets set the film's thinning and inner displacements and each slab's far face, which DFT holds as they are. r²SCAN+rVV10 in our DFT code (PAW, 480 eV, dipole correction) relaxed up to 6 Å on each side of the interface, and the same atoms of each slab alone, for up to three pairs of endings. The values are those of the pair with the highest work of separation less the cost of its two cuts, which is the potential's less what the bare slabs gain in DFT. Band edges are those of the unstrained bulk crystals in HSE06, plus any spin–orbit shift from r²SCAN in VASP, lined up by the atoms' potentials in each slab's middle, and followed to the interface along any field there.", "check_against_measurements": {"summary": "The valence offsets were compared with published measurements on 103 pairs, whatever face was measured, and the conduction offsets on 40, many of them derived from measured gaps. They were 0.91 and 0.93 eV off (root mean square). Half of the valence offsets were within 0.38 eV, but 19 missed by over 1 eV, and the worst by 3.9 eV. Sorted afterwards, those with a face that is said to be made neutral by a partly filled plane, or with a warning of a field, did no better than predicting no change, and those with a gap of over 6 eV were about 1.2 eV off. The work and the dipole are unchecked. About a fifth of the library was added after this comparison: most of its magnets, ordered alloys and semimetals, every crystal of over 24 atoms, and those with Pr, Nd or a noble gas.", "properties": {"valence offset": {"bar": "missed, with a mean error in a change of 0.92 eV, against a bar of 0.35 and 1.76 for predicting no change", "least_change_taken_as_resolved": "0.95 eV"}, "conduction offset": {"bar": "missed, with a mean error in a change of 0.70 eV, against a bar of 0.35 and 1.42 for predicting no change", "least_change_taken_as_resolved": "0.95 eV"}}}, "warnings": ["Nothing tests how far the two crystals would react in time, or whether this interface could be grown. Other faces, endings or oxygen contents can give very different values."], "caution": "Some of these results are doubtful; see the notes after them.", "substrate": {"formula": "WS2", "space_group": "P6_3/mmc", "lattice_lengths_A": [3.167, 3.167, 12.419], "face": "(0001)", "cells_in_the_ending": 1, "outer_planes_before_relaxing": "S, W at 1.6 Å", "on_the_relaxed_bare_face": "each element's outermost atom lies at a depth of 0.0 Å for S and 1.6 Å for W", "hse06_gap_eV": 1.5, "r2scan_rvv10_gap_without_spin_orbit_coupling_eV": 1.11, "spin_orbit_coupling_included": true, "bare_ionisation_energy_eV": 5.46, "bare_electron_affinity_eV": 3.95}, "film": {"formula": "LiO", "space_group": "P6_3/mmc", "lattice_lengths_A": [3.1, 3.1, 7.562], "face": "(0001)", "cells_in_the_ending": 2, "outer_planes_before_relaxing": "Li, O₂ at 1.1 Å, Li₂ at 1.9 Å, O₂ at 2.7 Å", "on_the_relaxed_bare_face": "each element's outermost atom lies at a depth of 0.0 Å for Li and 0.5 Å for O", "note": "The lattice lengths are the unstrained crystal's, and the bare levels the strained film's.", "hse06_gap_eV": 4.36, "r2scan_rvv10_gap_without_spin_orbit_coupling_eV": 2.72, "spin_orbit_coupling_included": false, "bare_ionisation_energy_eV": 4.42, "bare_electron_affinity_eV": 0.06}, "fit": "2 cells of LiO(0001) on 2 of WS₂(0001), with [2-1-10] along [11-20], in 17.4 Å² and 64 atoms; the film is strained by +2.2% and +2.2% in the plane and −0.1% along its normal", "values": {"valence_offset_eV": 0.18, "conduction_offset_eV": 3.04, "work_of_separation_J_per_m2": 0.4, "shortest_distance_across_A": 2.81, "interface_dipole_eV": -0.86, "alignment": "staggered (type II), with the lower conduction edge in WS₂ and the higher valence edge in LiO"}, "standard_errors": {}, "definitions": {"valence_offset_eV": "The film's valence edge less the substrate's.", "conduction_offset_eV": "The film's conduction edge less the substrate's.", "work_of_separation_J_per_m2": "The energy to part the interface into two relaxed slabs, with the film still strained.", "shortest_distance_across_A": "The shortest distance between an atom of the substrate and one of the film.", "interface_dipole_eV": "How far joining raises the film's levels against the substrate's, from where a common vacuum level puts them."}, "search": ["the learned potential PET-MAD, with D3's dispersion, relaxed 32 placings, and has a work of separation of 0.82 J/m² for this one", "WS₂ ends, before relaxing and in one cell of its face, in S, W at 1.6 Å", "LiO(0001) is made neutral by a partly filled outer plane, and ends, before relaxing and in 2 cells of its face, in Li, O₂ at 1.1 Å, Li₂ at 1.9 Å, O₂ at 2.7 Å"], "other_endings": [], "bonding": "shortest distance across 2.81 Å (Li–S, the film's atom first); contacts within 1.17 times their covalent radii and 0.7 Å of both atoms' shortest: none", "structure": {"cell_A": [[3.167, 0.0, 0.0], [0.0, 5.486, 0.0], [0.0, 0.0, 56.0]], "symbols": "S W S S W S S W S S W S S W S S W S S W S S W S Li O O Li Li O O Li Li O O Li Li O O Li Li O O Li Li O O Li Li O O Li Li O O Li Li O O Li Li O O Li", "substrate_atoms": 24, "positions_from_the_learned_potential_A": [[1.58, 0.91, 7.17], [3.17, 1.83, 8.73], [1.58, 0.91, 10.3], [-0.0, 1.83, 13.35], [1.58, 0.91, 14.91], [-0.0, 1.83, 16.47], [1.58, 0.91, 19.56], [-0.0, 1.83, 21.12], [1.58, 0.91, 22.68], [3.17, 1.83, 25.73], [1.58, 0.92, 27.3], [3.17, 1.82, 28.87], [0.0, 3.66, 7.17], [1.58, 4.57, 8.73], [0.0, 3.66, 10.3], [1.58, 4.57, 13.35], [3.17, 3.66, 14.91], [1.58, 4.57, 16.47], [3.17, 3.66, 19.56], [1.58, 4.57, 21.12], [3.17, 3.66, 22.68], [1.58, 4.57, 25.74], [3.17, 3.65, 27.29], [1.58, 4.57, 28.86], [1.59, 0.89, 48.83], [1.58, 2.6, 48.13], [0.0, 0.0, 48.29], [3.17, 1.9, 47.38], [1.58, 4.39, 47.62], [1.58, 2.68, 46.61], [3.17, 5.48, 46.77], [1.58, 0.86, 45.6], [3.16, 3.63, 45.57], [3.17, 1.79, 44.48], [1.58, 4.53, 44.48], [1.58, 2.7, 43.71], [3.17, 5.44, 43.71], [3.17, 1.78, 42.94], [1.58, 4.53, 42.94], [1.58, 0.87, 41.82], [3.17, 3.61, 41.82], [1.58, 2.7, 40.7], [3.17, 5.44, 40.7], [3.17, 1.79, 39.93], [1.58, 4.53, 39.93], [1.58, 2.7, 39.16], [3.17, 5.44, 39.16], [1.58, 0.87, 38.04], [3.17, 3.61, 38.04], [3.17, 1.79, 36.92], [1.58, 4.53, 36.92], [1.58, 2.7, 36.15], [3.17, 5.44, 36.15], [0.0, 1.79, 35.4], [1.58, 4.53, 35.41], [1.58, 0.9, 34.25], [3.16, 3.59, 34.23], [1.58, 2.73, 33.16], [3.17, 5.43, 33.26], [0.0, 1.68, 32.2], [1.59, 4.62, 32.44], [1.59, 2.78, 31.65], [0.0, 5.35, 31.75], [0.0, 3.66, 30.89]], "relaxed_positions_A": [[1.58, 0.91, 7.17], [3.17, 1.83, 8.73], [1.58, 0.91, 10.3], [0.0, 1.83, 13.35], [1.58, 0.91, 14.91], [0.0, 1.83, 16.47], [1.58, 0.91, 19.56], [0.0, 1.83, 21.12], [1.58, 0.91, 22.68], [3.17, 1.82, 25.74], [1.58, 0.92, 27.3], [3.17, 1.82, 28.87], [0.0, 3.66, 7.17], [1.58, 4.57, 8.73], [0.0, 3.66, 10.3], [1.58, 4.57, 13.35], [3.17, 3.66, 14.91], [1.58, 4.57, 16.47], [3.17, 3.66, 19.56], [1.58, 4.57, 21.12], [3.17, 3.66, 22.68], [1.58, 4.57, 25.74], [3.17, 3.65, 27.3], [1.58, 4.58, 28.86], [1.59, 0.9, 48.87], [1.59, 2.61, 48.17], [0.01, 0.01, 48.33], [3.17, 1.9, 47.42], [1.58, 4.4, 47.66], [1.58, 2.69, 46.65], [3.17, 5.49, 46.81], [1.58, 0.87, 45.64], [3.16, 3.64, 45.61], [3.17, 1.79, 44.52], [1.58, 4.54, 44.52], [1.58, 2.71, 43.75], [3.17, 5.45, 43.75], [3.17, 1.79, 42.98], [1.58, 4.54, 42.98], [1.58, 0.88, 41.86], [3.17, 3.62, 41.86], [1.58, 2.71, 40.74], [3.17, 5.45, 40.74], [3.17, 1.79, 39.97], [1.58, 4.54, 39.97], [1.58, 2.71, 39.2], [3.17, 5.45, 39.2], [1.58, 0.88, 38.08], [3.17, 3.62, 38.08], [3.17, 1.79, 36.96], [1.58, 4.54, 36.96], [1.58, 2.71, 36.19], [3.17, 5.45, 36.19], [0.0, 1.8, 35.43], [1.58, 4.53, 35.44], [1.58, 0.9, 34.32], [3.17, 3.61, 34.29], [1.58, 2.74, 33.13], [3.17, 5.44, 33.26], [0.0, 1.66, 32.27], [1.58, 4.64, 32.5], [1.59, 2.76, 31.61], [0.0, 5.35, 31.73], [0.0, 3.64, 31.01]], "largest_force_eV_per_A": 0.012}, "notes_on_the_results": {"warnings": ["LiO's bare levels, and so the dipole, are those of its partly filled plane, and may be far from a real surface's. So may the line-up, where the crystals hardly bond."]}, "run_times": ["structure search with the learned potential PET-MAD and D3 (64 atoms): 165 s on 16 vCPUs (AMD EPYC).", "r²SCAN+rVV10 potentials and edges of a bulk crystal in our DFT code, 2 runs (6 to 8 atoms): 4 to 7 s each on 16 vCPUs (AMD EPYC).", "HSE06 band edges of a bulk crystal in our DFT code, 2 runs (6 to 8 atoms): 3 to 10 s each on 16 vCPUs (AMD EPYC).", "r²SCAN+rVV10 relaxation of a slab in our DFT code, 3 runs (24 to 64 atoms): 15 to 136 s each on 16 vCPUs (AMD EPYC).", "r²SCAN+rVV10 single point of a slab in our DFT code, 3 runs (24 to 64 atoms): 15 to 54 s each on 16 vCPUs (AMD EPYC)."]}